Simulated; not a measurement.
{"formula": "BiAuO3", "space_group": "Pbcm", "property": "band gap", "method": {"name": "HSE06, without phonons or spin–orbit coupling, but for the values that name the coupling", "program": "dft", "known_error": "In our tests on 150 semiconductors to which it gave 1 to 4 eV, HSE06 missed the measured gap by 0.3 eV on average, and was up to about 1 eV too narrow in ionic ones."}, "notes": ["The change that spin–orbit coupling makes to the gap is from HSE06 made self-consistent with it.", "In our tests on 16 gaps under 4 eV, HSE06 with the coupling was 0.2 eV narrower than measured on average, and it can be 1 eV narrower in an ionic crystal.", "Coordinates of k are in the reciprocal axes of the conventional cell."], "structure": {"cell": {"a": 4.057, "b": 13.06, "c": 5.599}, "sites": [["Bi", "4d", 0.2044, 0.0765, 0.25], ["Au", "4d", 0.4119, 0.8293, 0.25], ["O", "4c", 0.3461, 0.25, 0], ["O", "8e", 0.2299, 0.5732, 0.5109]], "relaxed_in": "r²SCAN", "starting_structure": "a guess, made by putting other elements into another crystal's structure, and relaxing or resizing it with learned potentials"}, "values": {"band_gap_eV": 1.88, "gap_type": "indirect", "valence_top_at": "Γ", "conduction_bottom_at": "zone-boundary point k = (0, 0, 0.5)", "least_direct_gap_eV": 2.22, "least_direct_gap_at": "Γ", "band_gap_with_spin_orbit_eV": 1.82, "least_direct_gap_with_spin_orbit_eV": 2.17}, "ground_state": {"method": "r²SCAN", "program": "dft", "energy_above_hull_meV_per_atom": 5, "band_gap_eV": 0.99, "band_gap_with_spin_orbit_eV": 0.95, "magnetic_order": "none"}, "run_times": {"this_property": ["HSE06 single point with band energies, 2 runs (20 atoms, bands at 1 k-point): 20 s (18 k-points) and 61 s (64 k-points) on 16 vCPUs (AMD EPYC).", "HSE06+SOC single point with band energies (20 atoms, 18 k-points, bands at 1 k-point): 1.9 min on 32 vCPUs (AMD EPYC).", "Together these used 82 vCPU-minutes."]}}